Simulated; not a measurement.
{"material": "P4₂/mnm CoGa₃(001) on Pbam PbZrO₃(001)", "family": "metals on semiconductors and insulators", "design": {"substrate": "PbZrO3", "film": "CoGa3", "fit": 1}, "method": "One abrupt interface between two stoichiometric slabs in vacuum, at 0 K, with the film strained to the substrate. Indices are on the axes of each space group's standard setting. Each crystal was relaxed beforehand in r²SCAN+rVV10 in VASP. The learned potential PET-MAD ranked its faces and endings, and with D3 chose the arrangement, and but for magnetic metals and some other magnets set the film's thinning and inner displacements and each slab's far face, which DFT holds as they are. r²SCAN+rVV10 in our DFT code (PAW, 480 eV, dipole correction) relaxed up to 6 Å on each side of the interface, and the same atoms of each slab alone, for up to three pairs of endings. The values are those of the pair with the highest work of separation less the cost of its two cuts, which is the potential's less what the bare slabs gain in DFT. Band edges are those of the unstrained bulk crystals in HSE06, plus any spin–orbit shift from r²SCAN in VASP, lined up by the atoms' potentials in each slab's middle, and followed to the interface along any field there.", "check_against_measurements": {"summary": "The barriers were compared with published measurements on 249 pairs, whatever face was measured and with a pair's two barriers related by its measured gap, and were 0.45 eV off for electrons and 0.53 for holes (root mean square), with the largest misses on wide gaps. Their differences between two substrates under one metal beat predicting none, though for electrons only narrowly without the gaps of over 5 eV, but those between two metals on one substrate didn't: they were 0.44 eV off against 0.38, though 70% of those measured at 0.2 eV or more had the right sign. The works were compared with those of 62 pairs, mostly from liquid drops on ceramics or glass and then raised by 28% (the median by which the solid metals' calculated surface energies exceed their liquids' measured surface tensions), and were 0.76 J/m² too high on average, most of all on nitrides, SiC and diamond, and their differences were worse than predicting none (1.04 against 0.54 J/m²). The dipole is unchecked. Where two metals' barriers were calculated to differ by 0.65 eV or more, the measured difference was typically a third of that, so a ranking of metals is the calculation's, and may not hold in real contacts. The 25 electron barriers that were calculated at 0.6 eV or less, with 1.5 eV or more for holes, were 0.5 eV too low on average. About a fifth of the library was added after this comparison: most of its magnets, ordered alloys and semimetals, every crystal of over 24 atoms, and those with Pr, Nd or a noble gas. Eleven electron barriers with those metals, seven of them Cr's, were then 0.77 eV off, or 0.43 without Cr on BN, which was 2.2 eV too low. Three more were stopped unfinished.", "properties": {"electron barrier": {"bar": "missed, with an error in a change of substrate of 0.63 eV, against a bar of 0.40 and 1.31 for predicting no change", "least_change_taken_as_resolved": "0.65 eV"}, "hole barrier": {"bar": "missed, with an error in a change of substrate of 0.80 eV, against a bar of 0.40 and 1.71 for predicting no change", "least_change_taken_as_resolved": "0.8 eV"}}, "failed": {"a barrier's change between two metals on one substrate": "an error of 0.44 eV, against a bar of 0.40 and 0.38 for predicting no change", "work of separation": "an error in a change of 1.04 J/m², against a bar of 0.45 and 0.54 for predicting no change"}}, "known_limit": "Against measurements of liquid metals on crystals with a gap, this method's works of separation did worse than predicting no change. They are those of ideal, clean faces, and can be many times the measured ones, above all on diamond, SiC and nitrides.", "warnings": ["Only those faces of PbZrO₃ that have small cells were tried, so it may have one of lower energy.", "Nothing tests how far the two crystals would react in time, or whether this interface could be grown. Other faces, endings or oxygen contents can give very different values."], "substrate": {"formula": "PbZrO3", "space_group": "Pbam", "lattice_lengths_A": [5.88, 11.804, 8.193], "face": "(001)", "cells_in_the_ending": 1, "outer_planes_before_relaxing": "O₄, Zr₄O₄ at 0.5 Å, Pb₄O₄ at 2.4 Å", "on_the_relaxed_bare_face": "each element's outermost atom lies at a depth of 0.0 Å for O, 0.4 Å for Zr and 2.2 Å for Pb", "hse06_gap_eV": 3.53, "r2scan_rvv10_gap_without_spin_orbit_coupling_eV": 3.12, "spin_orbit_coupling_included": true, "bare_ionisation_energy_eV": 5.81, "bare_electron_affinity_eV": 2.28}, "film": {"formula": "CoGa3", "space_group": "P4_2/mnm", "lattice_lengths_A": [6.161, 6.161, 6.355], "face": "(001)", "cells_in_the_ending": 1, "outer_planes_before_relaxing": "Co₂Ga₂, Ga₄ at 1.6 Å", "on_the_relaxed_bare_face": "each element's outermost atom lies at a depth of 0.0 Å for Ga and 0.5 Å for Co", "note": "The lattice lengths are the unstrained crystal's, and the bare levels the strained film's.", "bare_work_function_eV": 4.76}, "fit": "2 cells of CoGa₃(001) on 1 of PbZrO₃(001), with [100] along [100], in 69.4 Å² and 184 atoms; the film is strained by −4.2% and −4.5% in the plane and +5.4% along its normal", "values": {"electron_barrier_eV": 1.05, "hole_barrier_eV": 2.49, "work_of_separation_J_per_m2": 1.48, "shortest_distance_across_A": 1.96, "interface_dipole_eV": 1.43}, "standard_errors": {"work_of_separation_J_per_m2": 0.01, "electron_barrier_eV": 0.01, "hole_barrier_eV": 0.01, "interface_dipole_eV": 0.03}, "definitions": {"electron_barrier_eV": "The substrate's conduction edge less the Fermi level.", "hole_barrier_eV": "The Fermi level less the substrate's valence edge.", "work_of_separation_J_per_m2": "The energy to part the interface into two relaxed slabs, with the film still strained.", "shortest_distance_across_A": "The shortest distance between an atom of the substrate and one of the film.", "interface_dipole_eV": "How far joining raises the film's levels against the substrate's, from where a common vacuum level puts them.", "standard_errors": "Rough allowances for tied endings, a field in a slab, charge in r²SCAN's bands or a semimetal's gap on the k-mesh. They aren't statistical, and leave out the method's own error."}, "search": ["the learned potential PET-MAD, with D3's dispersion, relaxed 72 placings of 9 pairs of endings, and has a work of separation of 1.50 J/m² for this one", "PbZrO₃ ends, before relaxing and in one cell of its face, in O₄, Zr₄O₄ at 0.5 Å, Pb₄O₄ at 2.4 Å", "CoGa₃ ends, before relaxing and in one cell of its face, in Co₂Ga₂, Ga₄ at 1.6 Å"], "other_endings": ["in the same DFT with PbZrO₃ ending in Zr₄O₄, O₄ at 0.5 Å, Pb₄O₄ at 2.3 Å, which ranks 0.02 J/m² behind: electron barrier 1.02 eV, hole barrier 2.52 eV, dipole +1.50 eV and work of separation 1.47 J/m², with a bare ionisation energy of 5.78 eV for PbZrO₃ and Co–O nearest across (its joined cell's furthest atom, of Ga, moved 0.39 Å)", "in the same DFT with CoGa₃ ending in Ga₂, Co₂Ga₂ at 1.6 Å (the cut goes through a plane of Ga₄, and leaves it partly filled, with Ga₂), which ranks 0.17 J/m² behind: electron barrier 0.91 eV, hole barrier 2.62 eV, dipole +1.02 eV and work of separation 1.16 J/m², with a bare work function of 4.20 eV for CoGa₃ and Ga–O nearest across (its joined cell's furthest atom, of Ga, moved 1.13 Å)", "another pair of endings ties with the first, in this ranking or in the potential's alone, so its values could have come first"], "bonding": "shortest distance across 1.96 Å (Co–O, the film's atom first); contacts within 1.17 times their covalent radii and 0.7 Å of both atoms' shortest: Co–O 2.9 per nm² at 1.96–2.00 Å, Ga–O 4.3 per nm² at 1.98–2.16 Å, Co–Zr 2.9 per nm² at 2.63–2.64 Å, Ga–Zr 2.9 per nm² at 3.09–3.25 Å", "structure": {"cell_A": [[5.88, 0.0, 0.0], [0.0, 11.804, 0.0], [0.0, 0.0, 50.4]], "symbols": "Pb Pb Pb Pb O O O O O O O O Zr Zr Zr Zr O O O O Pb Pb Pb Pb O O O O O O O O Zr Zr Zr Zr O O O O Pb Pb Pb Pb O O O O O O O O Zr Zr Zr Zr O O O O Pb Pb Pb Pb O O O O O O O O Zr Zr Zr Zr O O O O Pb Pb Pb Pb O O O O O O O O Zr Zr Zr Zr O O O O Pb Pb Pb Pb O O O O O O O O Zr Zr Zr Zr O O O O Ga Ga Ga Ga Co Co Ga Ga Ga Ga Ga Ga Co Co Ga Ga Ga Ga Ga Ga Co Co Ga Ga Ga Ga Ga Ga Co Co Ga Ga Ga Ga Ga Ga Co Co Ga Ga Ga Ga Ga Ga Co Co Ga Ga Ga Ga Ga Ga Co Co Ga Ga Ga Ga Ga Ga Co Co Ga Ga", "substrate_atoms": 120, "positions_from_the_learned_potential_A": [[0.82, 1.59, 6.73], [4.79, 10.03, 7.07], [3.76, 4.32, 6.73], [1.85, 7.67, 7.07], [1.24, 9.85, 7.03], [4.61, 2.26, 7.2], [4.18, 7.85, 7.03], [1.67, 3.64, 7.2], [0.28, 0.32, 8.62], [3.23, 5.58, 8.63], [0.26, 6.09, 8.86], [3.19, 11.62, 8.86], [4.49, 7.27, 9.0], [1.43, 4.41, 9.13], [4.36, 1.49, 9.13], [1.54, 10.44, 9.0], [5.47, 9.19, 9.14], [0.03, 3.01, 9.64], [2.97, 2.89, 9.64], [2.53, 8.52, 9.14], [1.24, 1.54, 11.12], [4.63, 10.25, 11.13], [4.18, 4.36, 11.12], [1.69, 7.46, 11.13], [1.18, 10.56, 11.06], [4.71, 1.02, 11.14], [4.12, 7.15, 11.06], [1.77, 4.88, 11.14], [0.18, 2.82, 12.9], [5.7, 8.99, 12.9], [2.76, 8.72, 12.9], [3.12, 3.09, 12.9], [1.42, 4.43, 13.17], [4.46, 7.37, 13.17], [1.52, 10.34, 13.17], [4.36, 1.47, 13.17], [0.0, 5.9, 13.35], [2.94, 0.0, 13.35], [0.0, 0.0, 13.56], [2.94, 5.9, 13.56], [1.19, 1.45, 15.21], [4.69, 10.35, 15.21], [4.13, 4.45, 15.21], [1.75, 7.35, 15.21], [1.32, 9.95, 15.21], [4.56, 1.86, 15.21], [4.26, 7.76, 15.21], [1.62, 4.04, 15.21], [0.0, 0.0, 16.87], [2.94, 5.9, 16.87], [0.0, 5.9, 17.08], [2.94, 0.0, 17.08], [4.46, 7.37, 17.26], [1.42, 4.43, 17.26], [4.36, 1.47, 17.26], [1.52, 10.34, 17.26], [5.7, 8.99, 17.53], [0.18, 2.82, 17.53], [3.12, 3.09, 17.53], [2.76, 8.72, 17.53], [1.23, 1.52, 19.31], [4.65, 10.28, 19.31], [4.17, 4.38, 19.31], [1.71, 7.42, 19.31], [1.18, 10.69, 19.31], [4.7, 1.11, 19.31], [4.12, 7.01, 19.31], [1.76, 4.79, 19.31], [0.18, 2.82, 21.1], [5.7, 8.99, 21.1], [2.76, 8.72, 21.1], [3.12, 3.09, 21.1], [1.42, 4.43, 21.36], [4.46, 7.37, 21.36], [1.52, 10.34, 21.36], [4.36, 1.47, 21.36], [0.0, 5.9, 21.54], [2.94, 0.0, 21.54], [0.0, 0.0, 21.75], [2.94, 5.9, 21.75], [1.19, 1.45, 23.41], [4.69, 10.35, 23.41], [4.13, 4.45, 23.41], [1.75, 7.35, 23.41], [1.32, 9.95, 23.41], [4.56, 1.86, 23.41], [4.26, 7.76, 23.41], [1.62, 4.04, 23.41], [0.0, 0.0, 25.07], [2.94, 5.9, 25.07], [0.0, 5.9, 25.22], [2.95, 0.01, 25.3], [4.46, 7.36, 25.44], [1.4, 4.43, 25.46], [4.37, 1.5, 25.43], [1.52, 10.35, 25.47], [5.75, 8.94, 25.76], [0.19, 2.8, 25.7], [3.11, 3.07, 25.73], [2.8, 8.75, 25.77], [1.29, 1.49, 27.51], [4.6, 10.29, 27.5], [4.09, 4.39, 27.57], [1.58, 7.49, 27.5], [1.2, 10.73, 27.5], [4.71, 1.14, 27.51], [4.3, 6.97, 27.49], [1.68, 4.74, 27.52], [0.13, 2.8, 29.42], [5.83, 8.85, 29.14], [2.86, 8.78, 29.12], [3.04, 2.98, 29.21], [1.4, 4.45, 29.62], [4.38, 7.41, 29.44], [1.42, 10.31, 29.6], [4.36, 1.47, 29.46], [5.85, 5.88, 29.77], [2.98, 11.75, 29.58], [5.85, 11.75, 29.82], [2.99, 5.87, 29.69], [1.26, 6.29, 43.52], [0.14, 10.01, 43.43], [4.67, 7.32, 43.66], [2.58, 8.9, 43.67], [4.52, 9.04, 41.88], [2.74, 7.19, 41.87], [0.68, 8.09, 41.68], [3.62, 11.06, 42.37], [2.74, 9.14, 40.34], [4.5, 7.09, 40.32], [5.6, 10.18, 40.16], [1.67, 6.04, 40.16], [5.67, 6.07, 38.54], [1.59, 10.15, 38.54], [0.69, 8.11, 38.54], [3.63, 11.05, 38.54], [1.61, 6.09, 36.93], [5.66, 10.14, 36.92], [4.59, 7.17, 36.78], [2.69, 9.03, 36.81], [4.53, 9.01, 35.22], [2.74, 7.2, 35.23], [0.74, 8.23, 35.07], [3.51, 11.01, 35.14], [2.81, 8.95, 33.49], [4.59, 7.11, 33.58], [5.45, 10.2, 33.4], [1.58, 6.21, 33.44], [5.65, 6.1, 31.74], [1.51, 10.21, 32.17], [0.61, 8.22, 31.66], [3.44, 11.24, 31.51], [1.26, 0.39, 43.52], [0.14, 4.11, 43.43], [4.67, 1.42, 43.66], [2.58, 3.0, 43.67], [4.52, 3.14, 41.88], [2.74, 1.29, 41.87], [0.68, 2.19, 41.68], [3.62, 5.16, 42.37], [2.74, 3.24, 40.34], [4.5, 1.19, 40.32], [5.6, 4.28, 40.16], [1.67, 0.14, 40.16], [5.67, 0.17, 38.54], [1.59, 4.25, 38.54], [0.69, 2.21, 38.54], [3.63, 5.15, 38.54], [1.61, 0.19, 36.93], [5.66, 4.23, 36.92], [4.59, 1.27, 36.77], [2.7, 3.13, 36.81], [4.54, 3.11, 35.22], [2.74, 1.3, 35.22], [0.75, 2.35, 35.07], [3.53, 5.11, 35.14], [2.83, 3.03, 33.48], [4.62, 1.2, 33.6], [5.44, 4.28, 33.38], [1.57, 0.34, 33.41], [5.64, 0.19, 31.75], [1.52, 4.29, 32.2], [0.56, 2.35, 31.5], [3.45, 5.34, 31.53]], "relaxed_positions_A": [[0.82, 1.59, 6.73], [4.79, 10.03, 7.07], [3.76, 4.32, 6.73], [1.85, 7.67, 7.07], [1.24, 9.85, 7.03], [4.61, 2.26, 7.2], [4.18, 7.85, 7.03], [1.67, 3.64, 7.2], [0.28, 0.32, 8.62], [3.23, 5.58, 8.63], [0.26, 6.09, 8.86], [3.19, 11.62, 8.86], [4.49, 7.27, 9.0], [1.43, 4.41, 9.13], [4.36, 1.49, 9.13], [1.54, 10.44, 9.0], [5.47, 9.19, 9.14], [0.03, 3.01, 9.64], [2.97, 2.89, 9.64], [2.53, 8.52, 9.14], [1.24, 1.54, 11.12], [4.63, 10.25, 11.13], [4.18, 4.36, 11.12], [1.69, 7.46, 11.13], [1.18, 10.56, 11.06], [4.71, 1.02, 11.14], [4.12, 7.15, 11.06], [1.77, 4.88, 11.14], [0.18, 2.82, 12.9], [5.7, 8.99, 12.9], [2.76, 8.72, 12.9], [3.12, 3.09, 12.9], [1.42, 4.43, 13.17], [4.46, 7.37, 13.17], [1.52, 10.34, 13.17], [4.36, 1.47, 13.17], [0.0, 5.9, 13.35], [2.94, 0.0, 13.35], [0.0, 0.0, 13.56], [2.94, 5.9, 13.56], [1.19, 1.45, 15.21], [4.69, 10.35, 15.21], [4.13, 4.45, 15.21], [1.75, 7.35, 15.21], [1.32, 9.95, 15.21], [4.56, 1.86, 15.21], [4.26, 7.76, 15.21], [1.62, 4.04, 15.21], [0.0, 0.0, 16.87], [2.94, 5.9, 16.87], [0.0, 5.9, 17.08], [2.94, 0.0, 17.08], [4.46, 7.37, 17.26], [1.42, 4.43, 17.26], [4.36, 1.47, 17.26], [1.52, 10.34, 17.26], [5.7, 8.99, 17.53], [0.18, 2.82, 17.53], [3.12, 3.09, 17.53], [2.76, 8.72, 17.53], [1.23, 1.52, 19.31], [4.65, 10.28, 19.31], [4.17, 4.38, 19.31], [1.71, 7.42, 19.31], [1.18, 10.69, 19.31], [4.7, 1.11, 19.31], [4.12, 7.01, 19.31], [1.76, 4.79, 19.31], [0.18, 2.82, 21.1], [5.7, 8.99, 21.1], [2.76, 8.72, 21.1], [3.12, 3.09, 21.1], [1.42, 4.43, 21.36], [4.46, 7.37, 21.36], [1.52, 10.34, 21.36], [4.36, 1.47, 21.36], [0.0, 5.9, 21.54], [2.94, 0.0, 21.54], [0.0, 0.0, 21.75], [2.94, 5.9, 21.75], [1.19, 1.45, 23.41], [4.69, 10.35, 23.41], [4.13, 4.45, 23.41], [1.75, 7.35, 23.41], [1.32, 9.95, 23.41], [4.56, 1.86, 23.41], [4.26, 7.76, 23.41], [1.62, 4.04, 23.41], [0.0, 0.0, 25.07], [2.94, 5.9, 25.07], [0.01, 5.9, 25.21], [2.94, 0.02, 25.31], [4.46, 7.36, 25.44], [1.4, 4.43, 25.46], [4.37, 1.49, 25.44], [1.52, 10.34, 25.47], [5.74, 8.96, 25.75], [0.2, 2.79, 25.69], [3.12, 3.09, 25.72], [2.79, 8.74, 25.76], [1.29, 1.49, 27.52], [4.59, 10.28, 27.5], [4.09, 4.38, 27.57], [1.59, 7.48, 27.5], [1.19, 10.75, 27.5], [4.71, 1.14, 27.51], [4.28, 6.97, 27.49], [1.69, 4.76, 27.52], [0.12, 2.8, 29.47], [5.81, 8.86, 29.15], [2.85, 8.78, 29.1], [3.02, 2.97, 29.19], [1.4, 4.46, 29.61], [4.38, 7.41, 29.44], [1.42, 10.31, 29.58], [4.35, 1.46, 29.46], [5.85, 5.91, 29.78], [3.0, 11.73, 29.63], [5.86, 11.77, 29.83], [3.0, 5.86, 29.72], [1.26, 6.27, 43.55], [0.15, 10.0, 43.47], [4.67, 7.31, 43.7], [2.59, 8.89, 43.71], [4.53, 9.02, 41.91], [2.74, 7.17, 41.91], [0.69, 8.08, 41.71], [3.63, 11.04, 42.41], [2.75, 9.12, 40.38], [4.5, 7.08, 40.36], [5.61, 10.17, 40.2], [1.67, 6.02, 40.2], [5.67, 6.05, 38.58], [1.6, 10.14, 38.58], [0.7, 8.09, 38.58], [3.64, 11.04, 38.58], [1.64, 6.09, 36.99], [5.64, 10.1, 36.98], [4.6, 7.13, 36.78], [2.69, 9.04, 36.82], [4.54, 9.0, 35.24], [2.73, 7.18, 35.26], [0.73, 8.2, 35.09], [3.53, 11.01, 35.13], [2.78, 8.96, 33.58], [4.58, 7.11, 33.57], [5.47, 10.16, 33.41], [1.6, 6.18, 33.45], [5.68, 6.08, 31.76], [1.54, 10.18, 32.2], [0.69, 8.19, 31.71], [3.48, 11.19, 31.54], [1.26, 0.37, 43.55], [0.15, 4.09, 43.47], [4.67, 1.4, 43.7], [2.59, 2.98, 43.71], [4.53, 3.12, 41.91], [2.74, 1.27, 41.91], [0.69, 2.17, 41.71], [3.63, 5.14, 42.41], [2.75, 3.22, 40.38], [4.5, 1.17, 40.36], [5.61, 4.26, 40.2], [1.67, 0.12, 40.2], [5.67, 0.15, 38.58], [1.6, 4.24, 38.58], [0.7, 2.19, 38.58], [3.64, 5.13, 38.58], [1.63, 0.19, 36.99], [5.64, 4.19, 36.99], [4.62, 1.23, 36.77], [2.69, 3.13, 36.82], [4.55, 3.1, 35.24], [2.74, 1.28, 35.25], [0.77, 2.38, 35.03], [3.53, 5.1, 35.12], [2.83, 3.04, 33.55], [4.63, 1.2, 33.6], [5.46, 4.26, 33.38], [1.59, 0.32, 33.43], [5.66, 0.17, 31.77], [1.56, 4.25, 32.23], [0.6, 2.32, 31.52], [3.48, 5.29, 31.55]], "largest_force_eV_per_A": 0.026}, "run_times": ["structure search with the learned potential PET-MAD and D3 (184 atoms): 742 s on 16 vCPUs (Intel Xeon).", "r²SCAN+rVV10 potentials and edges of a bulk crystal in our DFT code (40 atoms): 16 s on 16 vCPUs (Intel Xeon).", "HSE06 band edges of a bulk crystal in our DFT code (40 atoms): 50 s on 60 vCPUs (AMD EPYC).", "r²SCAN+rVV10 relaxation of a slab in our DFT code, 7 runs (64 to 184 atoms): 100 to 902 s each on 16 vCPUs (AMD EPYC, Intel Xeon).", "r²SCAN+rVV10 single point of a slab in our DFT code, 3 runs (184 atoms): 515 to 910 s each on 60 vCPUs (AMD EPYC, Intel Xeon).", "r²SCAN+rVV10 single point of a slab in our DFT code, 4 runs (64 to 120 atoms): 84 to 197 s each on 16 vCPUs (AMD EPYC)."]}